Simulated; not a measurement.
{"formula": "Au2HfTe3", "space_group": "C2/m", "property": "effective masses", "method": {"name": "r²SCAN+rVV10 without spin–orbit coupling or phonons, as the bare bands' conductivity masses, averaged over each edge's carriers at 300 K", "program": "The DFT code and BoltzTraP2 26.3.1"}, "notes": ["A carrier's mass is the harmonic mean over directions.", "The distance to the next band is the least at one k-point, among the states within 0.1 eV of the edge.", "Spin–orbit coupling on its heavy atoms can change the masses markedly.", "Coordinates of k are in the reciprocal axes of the conventional cell.", "The remaining notes are on the crystal's structure and ground state.", "Without spin–orbit coupling, a narrow gap in r²SCAN+rVV10 of a compound of Sb, Te, Hg or Tl can be too wide as well as too narrow."], "caution": "Some of these results are doubtful; see the notes after them.", "structure": {"cell": {"a": 20.597, "b": 4.187, "c": 7.5, "beta": 96.11}, "sites": [["Au", "4i", 0.0498, 0, 0.1507], ["Au", "4i", 0.2962, 0, 0.5438], ["Hf", "4i", 0.3537, 0, 0.9352], ["Te", "4i", 0.0938, 0, 0.8218], ["Te", "4i", 0.2457, 0, 0.1924], ["Te", "4i", 0.4248, 0, 0.6236]], "relaxed_in": "r²SCAN+rVV10", "starting_structure": "a guess, made by putting other elements into another crystal's structure, and relaxing or resizing it with learned potentials"}, "values": {"electron_mass_mₑ": 0.51, "electron_masses_by_direction_mₑ": {"along b": 0.34, "at 13° from the normal to the ab plane": 0.55, "at 13° from a": 0.86}, "electron_density_of_states_mass_mₑ": 1.7, "effective_density_of_conduction_states_at_300_K_per_cm3": 5.7e+19, "conduction_bottom_at": "near k = (0.86, 0.37, −0.38)", "distance_to_the_next_conduction_band_eV": 0.17, "hole_mass_mₑ": 0.46, "hole_masses_by_direction_mₑ": {"along b": 0.21, "at 25° from [101]": 0.75, "at 25° from [10−1]": 3.3}, "hole_density_of_states_mass_mₑ": 0.8, "effective_density_of_valence_states_at_300_K_per_cm3": 1.8e+19, "valence_top_at": "zone-boundary point k = (1, 0, 0)", "distance_to_the_next_valence_band_eV": 0.15}, "ground_state": {"method": "r²SCAN+rVV10", "program": "dft", "energy_above_hull_meV_per_atom": 45, "magnetic_order": "none"}, "notes_on_the_results": {"notes": ["The conduction band comes within 0.02 eV of its bottom at the zone-boundary point k = (1, 0, 0) too.", "The gap of these bands, 0.42 eV, is well under HSE06's with spin–orbit coupling, 0.71, so a light band's mass is probably too light."], "on_the_method": {"known_error": "These bands' gap is far from HSE06's, which our tests don't cover, and a light band's mass can then be off by a factor of two or more."}}, "run_times": {"this_property": ["r²SCAN+rVV10 single point with band energies, 6 runs (12 atoms, 80 k-points): from 12 s (bands at 51 k-points) to 45 s (bands at 320 k-points) on 16 vCPUs (AMD EPYC), summing to 2.9 min.", "r²SCAN+rVV10 single point with band energies (12 atoms, 80 k-points, bands at 1 k-point): 20 s on 4 vCPUs (AMD EPYC).", "BoltzTraP2, band interpolation and Boltzmann transport (12 atoms, 5 bands, 801 irreducible k-points): 34 s on 4 vCPUs (AMD EPYC).", "Together these used 49 vCPU-minutes."]}}